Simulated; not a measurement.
{"formula": "Fr2TeS2", "space_group": "Cmc2_1", "property": "effective masses", "method": {"name": "r²SCAN+rVV10 without spin–orbit coupling or phonons, as the bare bands' conductivity masses, averaged over each edge's carriers at 300 K", "program": "The DFT code and BoltzTraP2 26.3.1"}, "notes": ["A carrier's mass is the harmonic mean over directions.", "The distance to the next band is the least at one k-point, among the states within 0.1 eV of the edge.", "Spin–orbit coupling on its heavy atoms can change the masses markedly.", "Coordinates of k are in the reciprocal axes of the conventional cell.", "The remaining notes are on the crystal's structure and ground state.", "Nearly all the compounds of Fr from which the hull is built are copies of like elements' compounds, so a missing competing phase is likelier than usual.", "The gap in r²SCAN+rVV10 is typically 20 to 30% too narrow, by our tests."], "caution": "Some of these results are doubtful; see the notes after them.", "structure": {"cell": {"a": 7.781, "b": 11.631, "c": 8.235}, "sites": [["Fr", "4a", 0, 0.0667, 0], ["Fr", "4a", 0, 0.3994, 0.1955], ["Te", "4a", 0, 0.2799, 0.6545], ["S", "8b", 0.2369, 0.3318, 0.8293]], "relaxed_in": "r²SCAN+rVV10", "starting_structure": "a guess, made by putting other elements into another crystal's structure, with its cell estimated from like compounds, by learned potentials and a fit to DFT's volumes"}, "values": {"electron_mass_mₑ": 0.62, "electron_masses_by_direction_mₑ": {"along a": 0.35, "along c": 0.53, "along b": 7.9}, "electron_density_of_states_mass_mₑ": 1.4, "effective_density_of_conduction_states_at_300_K_per_cm3": 4.1e+19, "conduction_bottom_at": "near k = (0, 0.69, 0)", "distance_to_the_next_conduction_band_eV": 0.24, "hole_mass_mₑ": 3.8, "hole_masses_by_direction_mₑ": {"along a": 3.1, "along c": 3.2, "along b": 6.5}, "hole_density_of_states_mass_mₑ": 5.0, "effective_density_of_valence_states_at_300_K_per_cm3": 2.8e+20, "valence_top_at": "zone-boundary point k = (0, 1, 0)", "distance_to_the_next_valence_band_eV": 0.1}, "ground_state": {"method": "r²SCAN+rVV10", "program": "dft", "energy_above_hull_meV_per_atom": 0, "magnetic_order": "none"}, "notes_on_the_results": {"notes": ["The conduction band comes within 0.02 eV of its bottom at the zone-boundary point k = (0, 1, 0) too."], "on_the_method": {"known_error": "We have no test on bands as narrow as its holes', whose masses depend strongly on the functional, and whose real carriers often hop as small polarons, while in our tests the electrons' masses of 12 semiconductors were 8% off HSE06's."}}, "run_times": {"this_property": ["r²SCAN+rVV10 single point with band energies, 2 runs (10 atoms, 36 k-points): 82 s (bands at 2 k-points) and 2.2 min (bands at 34 k-points) on 4 vCPUs (Intel Xeon).", "r²SCAN+rVV10 single point with band energies, 5 runs (10 atoms, 36 k-points): from 30 s (bands at 49 k-points) to 3.2 min (bands at 320 k-points) on 16 vCPUs, summing to 7.0 min.", "BoltzTraP2, band interpolation and Boltzmann transport (10 atoms, 4 bands, 499 irreducible k-points): 10 s on 4 vCPUs (AMD EPYC).", "Together these used 2.1 vCPU-hours."]}}